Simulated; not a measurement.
{"material": "Pnma MoGe₂(101) on P-4m2 InGaAs₂(100) [zincblende (110)]", "family": "metals on semiconductors and insulators", "design": {"substrate": "InGaAs2", "film": "MoGe2", "fit": 1}, "method": "One abrupt interface between two stoichiometric slabs in vacuum, at 0 K, with the film strained to the substrate. Indices are on the axes of each space group's standard setting. Each crystal was relaxed beforehand in r²SCAN+rVV10 in VASP. The learned potential PET-MAD ranked its faces and endings, and with D3 chose the arrangement, and but for magnetic metals and some other magnets set the film's thinning and inner displacements and each slab's far face, which DFT holds as they are. r²SCAN+rVV10 in our DFT code (PAW, 480 eV, dipole correction) relaxed up to 6 Å on each side of the interface, and the same atoms of each slab alone, for up to three pairs of endings. The values are those of the pair with the highest work of separation less the cost of its two cuts, which is the potential's less what the bare slabs gain in DFT. Band edges are those of the unstrained bulk crystals in HSE06, plus any spin–orbit shift from r²SCAN in VASP, lined up by the atoms' potentials in each slab's middle, and followed to the interface along any field there.", "check_against_measurements": {"summary": "The barriers were compared with published measurements on 249 pairs, whatever face was measured and with a pair's two barriers related by its measured gap, and were 0.45 eV off for electrons and 0.53 for holes (root mean square), with the largest misses on wide gaps. Their differences between two substrates under one metal beat predicting none, though for electrons only narrowly without the gaps of over 5 eV, but those between two metals on one substrate didn't: they were 0.44 eV off against 0.38, though 70% of those measured at 0.2 eV or more had the right sign. The works were compared with those of 62 pairs, mostly from liquid drops on ceramics or glass and then raised by 28% (the median by which the solid metals' calculated surface energies exceed their liquids' measured surface tensions), and were 0.76 J/m² too high on average, most of all on nitrides, SiC and diamond, and their differences were worse than predicting none (1.04 against 0.54 J/m²). The dipole is unchecked. Where two metals' barriers were calculated to differ by 0.65 eV or more, the measured difference was typically a third of that, so a ranking of metals is the calculation's, and may not hold in real contacts. The 25 electron barriers that were calculated at 0.6 eV or less, with 1.5 eV or more for holes, were 0.5 eV too low on average. About a fifth of the library was added after this comparison: most of its magnets, ordered alloys and semimetals, every crystal of over 24 atoms, and those with Pr, Nd or a noble gas. Eleven electron barriers with those metals, seven of them Cr's, were then 0.77 eV off, or 0.43 without Cr on BN, which was 2.2 eV too low. Three more were stopped unfinished.", "properties": {"electron barrier": {"bar": "missed, with an error in a change of substrate of 0.63 eV, against a bar of 0.40 and 1.31 for predicting no change", "least_change_taken_as_resolved": "0.65 eV"}, "hole barrier": {"bar": "missed, with an error in a change of substrate of 0.80 eV, against a bar of 0.40 and 1.71 for predicting no change", "least_change_taken_as_resolved": "0.8 eV"}}, "failed": {"a barrier's change between two metals on one substrate": "an error of 0.44 eV, against a bar of 0.40 and 0.38 for predicting no change", "work of separation": "an error in a change of 1.04 J/m², against a bar of 0.45 and 0.54 for predicting no change"}}, "known_limit": "Against measurements of liquid metals on crystals with a gap, this method's works of separation did worse than predicting no change. They are those of ideal, clean faces, and can be many times the measured ones, above all on diamond, SiC and nitrides.", "warnings": ["Under this face, InGaAs₂'s ordered cell has planes with unlike shares of In and Ga, where a random alloy's are alike. So its bare levels and the values belong to this ordering and ending, and needn't be the alloy's.", "InGaAs₂ is a small ordered cell, which stands for a crystal whose mixed atoms are usually disordered. Its gap and band edges may differ from a random one's by a few tenths of an eV.", "Nothing tests how far the two crystals would react in time, or whether this interface could be grown. Other faces, endings or oxygen contents can give very different values."], "caution": "Some of these results are doubtful; see the notes after them.", "substrate": {"formula": "InGaAs2", "space_group": "P-4m2", "lattice_lengths_A": [4.129, 4.129, 5.929], "face": "(100)", "cells_in_the_ending": 1, "outer_planes_before_relaxing": "GaAs, InAs at 2.1 Å", "on_the_relaxed_bare_face": "each element's outermost atom lies at a depth of 0.0 Å for As, 0.8 Å for Ga and 2.2 Å for In", "hse06_gap_eV": 0.56, "r2scan_rvv10_gap_without_spin_orbit_coupling_eV": 0.33, "spin_orbit_coupling_included": true, "bare_ionisation_energy_eV": 5.18, "bare_electron_affinity_eV": 4.62}, "film": {"formula": "MoGe2", "space_group": "Pnma", "lattice_lengths_A": [6.334, 3.451, 8.56], "face": "(101)", "cells_in_the_ending": 1, "outer_planes_before_relaxing": "Ge, MoGe at 0.5 Å, MoGe at 1.3 Å, Ge at 1.8 Å", "on_the_relaxed_bare_face": "each element's outermost atom lies at a depth of 0.0 Å for Ge and 0.7 Å for Mo", "note": "The lattice lengths are the unstrained crystal's, and the bare levels the strained film's.", "bare_work_function_eV": 4.74}, "fit": "2 cells of MoGe₂(101) on 3 of InGaAs₂(100), with [010] along [011], in 73.4 Å² and 144 atoms; the film is strained by +4.7% and −4.6% in the plane and +0.0% along its normal", "values": {"electron_barrier_eV": -0.34, "hole_barrier_eV": 0.9, "work_of_separation_J_per_m2": 1.76, "shortest_distance_across_A": 2.46, "interface_dipole_eV": 0.46}, "standard_errors": {"electron_barrier_eV": 0.34, "hole_barrier_eV": 0.34, "interface_dipole_eV": 0.34}, "definitions": {"electron_barrier_eV": "The substrate's conduction edge less the Fermi level.", "hole_barrier_eV": "The Fermi level less the substrate's valence edge.", "work_of_separation_J_per_m2": "The energy to part the interface into two relaxed slabs, with the film still strained.", "shortest_distance_across_A": "The shortest distance between an atom of the substrate and one of the film.", "interface_dipole_eV": "How far joining raises the film's levels against the substrate's, from where a common vacuum level puts them.", "standard_errors": "Rough allowances for tied endings, a field in a slab, charge in r²SCAN's bands or a semimetal's gap on the k-mesh. They aren't statistical, and leave out the method's own error."}, "search": ["the learned potential PET-MAD, with D3's dispersion, relaxed 96 placings of 6 pairs of endings, and has a work of separation of 1.74 J/m² for this one", "InGaAs₂ ends, before relaxing and in one cell of its face, in GaAs, InAs at 2.1 Å", "MoGe₂ ends, before relaxing and in one cell of its face, in Ge, MoGe at 0.5 Å, MoGe at 1.3 Å, Ge at 1.8 Å", "InGaAs₂'s indices are on its ordered cell's axes, and its (100) is the (110) face of its parent zincblende"], "other_endings": ["in the same DFT with MoGe₂ ending in MoGe, Ge at 0.6 Å, Ge at 1.3 Å, MoGe at 1.8 Å, which ranks 0.16 J/m² behind: electron barrier 0.23 eV, hole barrier 0.33 eV, dipole −0.27 eV and work of separation 1.43 J/m², with a bare work function of 4.58 eV for MoGe₂ and Ge–As nearest across (its joined cell's furthest atom, of As, moved 0.93 Å; less sure, for charge in r²SCAN's own bands)", "in the same DFT with InGaAs₂ ending in InAs, GaAs at 2.1 Å and MoGe₂ ending in MoGe, Ge at 0.6 Å, Ge at 1.3 Å, MoGe at 1.8 Å, which ranks 0.21 J/m² behind: electron barrier 0.24 eV, hole barrier 0.32 eV, dipole −0.04 eV and work of separation 1.38 J/m², with a bare ionisation energy of 4.94 eV for InGaAs₂, a bare work function of 4.58 eV for MoGe₂ and Ge–As nearest across (its joined cell's furthest atom, of In, moved 0.82 Å; less sure, for charge in r²SCAN's own bands)"], "bonding": "shortest distance across 2.46 Å (Mo–Ga, the film's atom first); contacts within 1.17 times their covalent radii and 0.7 Å of both atoms' shortest: Mo–Ga 6.8 per nm² at 2.46–2.76 Å, Ge–As 6.8 per nm² at 2.46–2.68 Å, Mo–As 6.8 per nm² at 2.57–2.73 Å, Ge–Ga 2.7 per nm² at 2.58–2.65 Å", "structure": {"cell_A": [[4.129, 5.929, 0.0], [-8.257, 5.929, 0.0], [0.0, 0.0, 51.84]], "symbols": "In As Ga As In As Ga As In As Ga As In As Ga As In As Ga As In As Ga As In As Ga As In As Ga As In As Ga As In As Ga As In As Ga As In As Ga As In As Ga As In As Ga As In As Ga As In As Ga As In As Ga As In As Ga As Ge Mo Ge Ge Mo Ge Ge Ge Mo Mo Ge Ge Ge Mo Ge Ge Mo Ge Ge Ge Mo Mo Ge Ge Ge Mo Ge Ge Mo Ge Ge Ge Mo Mo Ge Ge Ge Mo Ge Ge Mo Ge Ge Ge Mo Mo Ge Ge Ge Mo Ge Ge Mo Ge Ge Ge Mo Mo Ge Ge Ge Mo Ge Ge Mo Ge Ge Ge Mo Mo Ge Ge", "substrate_atoms": 72, "positions_from_the_learned_potential_A": [[-4.13, 5.51, 7.26], [-2.07, 10.03, 6.62], [-2.06, 8.91, 8.82], [-4.13, 7.53, 8.86], [-4.13, 5.92, 10.96], [-2.06, 10.24, 10.93], [-2.06, 8.89, 13.01], [-4.13, 7.53, 13.01], [-4.13, 5.93, 15.07], [-2.06, 10.26, 15.07], [-2.06, 8.89, 17.13], [-4.13, 7.53, 17.13], [-4.13, 5.93, 19.2], [-2.06, 10.26, 19.2], [-2.06, 8.89, 21.26], [-4.13, 7.53, 21.26], [-4.13, 5.93, 23.33], [-2.06, 10.26, 23.33], [-2.06, 8.83, 25.37], [-4.11, 7.47, 25.46], [-4.16, 5.88, 27.56], [-2.04, 10.12, 27.5], [-2.44, 10.21, 30.01], [-4.55, 7.13, 29.92], [-4.13, 11.44, 7.26], [2.06, 4.1, 6.62], [2.07, 2.98, 8.82], [0.0, 1.6, 8.86], [-4.13, 11.85, 10.96], [2.06, 4.31, 10.93], [2.06, 2.96, 13.01], [0.0, 1.6, 13.01], [0.0, 0.0, 15.07], [2.06, 4.33, 15.07], [2.06, 2.96, 17.13], [0.0, 1.6, 17.13], [0.0, 0.0, 19.2], [2.06, 4.33, 19.2], [2.06, 2.96, 21.26], [0.0, 1.6, 21.26], [0.0, 0.0, 23.33], [2.06, 4.33, 23.33], [-6.13, 8.84, 25.27], [-0.01, 1.77, 25.23], [-7.99, 5.93, 27.02], [2.1, 4.59, 27.04], [-5.24, 9.65, 28.98], [0.27, 1.54, 29.17], [-0.01, 5.51, 7.26], [-2.07, 4.1, 6.62], [-2.06, 2.98, 8.82], [0.0, 7.53, 8.86], [0.0, 5.92, 10.96], [-2.06, 4.31, 10.93], [-2.06, 2.96, 13.01], [0.0, 7.53, 13.01], [-0.0, 5.93, 15.07], [-2.06, 4.33, 15.07], [-2.06, 2.96, 17.13], [0.0, 7.53, 17.13], [-0.0, 5.93, 19.2], [-2.06, 4.33, 19.2], [-2.06, 2.96, 21.26], [0.0, 7.53, 21.26], [-0.0, 5.93, 23.33], [-2.06, 4.33, 23.33], [-2.14, 3.02, 25.48], [-0.02, 7.46, 25.53], [-0.13, 5.88, 27.68], [-2.13, 4.2, 27.71], [-1.82, 3.12, 30.08], [-0.2, 6.39, 30.33], [-0.6, 6.64, 45.22], [-2.63, 8.1, 44.72], [-3.08, 10.62, 44.65], [2.16, 4.7, 43.91], [1.7, 7.24, 43.98], [-0.51, 8.81, 43.42], [-3.87, 9.0, 42.76], [-0.15, 6.33, 42.38], [-4.32, 11.55, 42.28], [-2.04, 7.69, 41.45], [2.04, 7.0, 41.36], [-2.48, 10.22, 41.0], [2.38, 4.51, 40.34], [0.21, 6.09, 39.75], [-0.35, 8.69, 39.67], [-3.16, 8.51, 39.03], [-3.72, 11.12, 38.95], [2.38, 6.77, 38.34], [-1.01, 6.95, 37.67], [2.73, 4.26, 37.32], [-1.45, 9.48, 37.22], [0.85, 5.62, 36.38], [-3.33, 10.85, 36.28], [0.4, 8.16, 35.94], [-2.98, 8.37, 35.3], [-5.16, 9.94, 34.68], [2.55, 6.63, 34.61], [-0.29, 6.45, 33.98], [-0.85, 9.04, 33.87], [-3.05, 10.63, 33.26], [1.83, 4.91, 32.68], [-2.6, 8.14, 32.23], [1.39, 7.43, 32.15], [-4.62, 9.44, 31.34], [-0.43, 8.88, 31.03], [3.21, 6.09, 30.8], [-2.67, 3.67, 45.22], [-4.69, 5.13, 44.72], [-5.15, 7.66, 44.65], [0.09, 1.73, 43.91], [-0.37, 4.27, 43.98], [-2.57, 5.85, 43.42], [-5.93, 6.03, 42.76], [-2.21, 3.36, 42.38], [-6.38, 8.58, 42.28], [-4.1, 4.73, 41.45], [-0.03, 4.04, 41.36], [-4.55, 7.26, 41.0], [0.32, 1.55, 40.34], [-1.86, 3.13, 39.75], [-2.42, 5.73, 39.67], [-5.23, 5.55, 39.03], [-5.79, 8.15, 38.95], [0.31, 3.8, 38.34], [-3.07, 3.98, 37.67], [0.67, 1.29, 37.32], [-3.51, 6.52, 37.22], [-1.21, 2.66, 36.38], [-5.39, 7.89, 36.28], [-1.67, 5.2, 35.94], [-5.04, 5.39, 35.3], [-7.23, 6.97, 34.68], [0.47, 3.65, 34.6], [-2.36, 3.49, 33.93], [-2.89, 6.12, 33.87], [-5.07, 7.66, 33.31], [-0.24, 1.94, 32.63], [-4.74, 5.15, 32.35], [-0.67, 4.49, 32.15], [-6.6, 6.58, 31.4], [-2.61, 5.83, 31.13], [1.1, 3.23, 30.83]], "relaxed_positions_A": [[-4.13, 5.51, 7.26], [-2.07, 10.03, 6.62], [-2.06, 8.91, 8.82], [-4.13, 7.53, 8.86], [-4.13, 5.92, 10.96], [-2.06, 10.24, 10.93], [-2.06, 8.89, 13.01], [-4.13, 7.53, 13.01], [-4.13, 5.93, 15.07], [-2.06, 10.26, 15.07], [-2.06, 8.89, 17.13], [-4.13, 7.53, 17.13], [-4.13, 5.93, 19.2], [-2.06, 10.26, 19.2], [-2.06, 8.89, 21.26], [-4.13, 7.53, 21.26], [-4.13, 5.93, 23.33], [-2.06, 10.26, 23.33], [-2.03, 8.85, 25.39], [-4.09, 7.48, 25.45], [-4.14, 5.93, 27.58], [-2.03, 10.19, 27.48], [-2.42, 10.18, 30.0], [-4.56, 7.14, 29.95], [-4.13, 11.44, 7.26], [2.06, 4.1, 6.62], [2.07, 2.98, 8.82], [0.0, 1.6, 8.86], [-4.13, 11.85, 10.96], [2.06, 4.31, 10.93], [2.06, 2.96, 13.01], [0.0, 1.6, 13.01], [0.0, 0.0, 15.07], [2.06, 4.33, 15.07], [2.06, 2.96, 17.13], [0.0, 1.6, 17.13], [0.0, 0.0, 19.2], [2.06, 4.33, 19.2], [2.06, 2.96, 21.26], [0.0, 1.6, 21.26], [0.0, 0.0, 23.33], [2.06, 4.33, 23.33], [-6.12, 8.84, 25.28], [-0.01, 1.78, 25.21], [-8.03, 5.95, 27.02], [2.11, 4.59, 27.02], [-5.31, 9.59, 28.99], [0.31, 1.54, 29.16], [-0.01, 5.51, 7.26], [-2.07, 4.1, 6.62], [-2.06, 2.98, 8.82], [0.0, 7.53, 8.86], [0.0, 5.92, 10.96], [-2.06, 4.31, 10.93], [-2.06, 2.96, 13.01], [0.0, 7.53, 13.01], [0.0, 5.93, 15.07], [-2.06, 4.33, 15.07], [-2.06, 2.96, 17.13], [0.0, 7.53, 17.13], [0.0, 5.93, 19.2], [-2.06, 4.33, 19.2], [-2.06, 2.96, 21.26], [0.0, 7.53, 21.26], [0.0, 5.93, 23.33], [-2.06, 4.33, 23.33], [-2.15, 3.01, 25.49], [-0.02, 7.44, 25.54], [-0.13, 5.83, 27.71], [-2.16, 4.16, 27.73], [-1.79, 3.07, 30.12], [-0.27, 6.38, 30.34], [-0.66, 6.66, 45.25], [-2.69, 8.12, 44.75], [-3.14, 10.65, 44.68], [2.09, 4.72, 43.94], [1.63, 7.26, 44.01], [-0.57, 8.84, 43.45], [-3.93, 9.02, 42.79], [-0.21, 6.35, 42.41], [-4.38, 11.57, 42.31], [-2.1, 7.72, 41.48], [1.97, 7.03, 41.39], [-2.54, 10.25, 41.03], [2.32, 4.54, 40.38], [0.14, 6.12, 39.78], [-0.42, 8.72, 39.7], [-3.23, 8.54, 39.06], [-3.79, 11.14, 38.98], [2.31, 6.79, 38.37], [-1.07, 6.97, 37.7], [2.67, 4.28, 37.35], [-1.51, 9.51, 37.25], [0.79, 5.65, 36.41], [-3.39, 10.88, 36.32], [0.34, 8.19, 35.96], [-3.02, 8.38, 35.29], [-5.19, 9.94, 34.69], [2.5, 6.64, 34.62], [-0.31, 6.45, 34.01], [-0.87, 9.04, 33.86], [-3.05, 10.63, 33.3], [1.84, 4.89, 32.66], [-2.63, 8.14, 32.21], [1.36, 7.41, 32.15], [-4.63, 9.44, 31.35], [-0.45, 8.88, 31.05], [3.19, 6.09, 30.78], [-2.73, 3.7, 45.25], [-4.76, 5.16, 44.75], [-5.21, 7.68, 44.68], [0.03, 1.76, 43.94], [-0.43, 4.3, 44.01], [-2.63, 5.87, 43.45], [-6.0, 6.06, 42.79], [-2.28, 3.39, 42.41], [-6.45, 8.61, 42.31], [-4.16, 4.75, 41.48], [-0.09, 4.06, 41.39], [-4.61, 7.28, 41.03], [0.25, 1.57, 40.38], [-1.92, 3.15, 39.78], [-2.48, 5.75, 39.7], [-5.29, 5.57, 39.06], [-5.85, 8.18, 38.98], [0.25, 3.83, 38.37], [-3.14, 4.01, 37.7], [0.6, 1.32, 37.35], [-3.58, 6.54, 37.25], [-1.28, 2.69, 36.41], [-5.46, 7.91, 36.32], [-1.73, 5.22, 35.96], [-5.08, 5.41, 35.3], [-7.26, 6.97, 34.69], [0.43, 3.66, 34.62], [-2.38, 3.48, 33.96], [-2.91, 6.12, 33.85], [-5.09, 7.64, 33.34], [-0.25, 1.9, 32.63], [-4.74, 5.14, 32.3], [-0.66, 4.46, 32.2], [-6.63, 6.56, 31.38], [-2.61, 5.75, 31.15], [1.09, 3.22, 30.83]], "largest_force_eV_per_A": 0.035}, "notes_on_the_results": {"warnings": ["The Fermi level has reached r²SCAN's own conduction band, whose carriers hold it back, so the barriers are less sure. The edges are read just behind the relaxed atoms.", "A negative barrier's size isn't reliable, since the edges were corrected after the charge had settled, and the k-mesh misses the band's extremum. It means that there is little or no barrier, and that the other is about the gap.", "The joined cell has rearranged, moving an atom of As in InGaAs₂ by 1.4 Å, and another search could end elsewhere.", "The crystals have begun to react or mix, and the values include that. These atoms have lost at least half of their shortest bonds to their own crystal, and are bonded to the other: 1 Ga of InGaAs₂ (from As to Ge) and 1 As of InGaAs₂ (from Ga to Ge)."]}, "run_times": ["structure search with the learned potential PET-MAD and D3 (144 atoms): 550 s on 16 vCPUs (AMD EPYC).", "r²SCAN+rVV10 potentials and edges of a bulk crystal in our DFT code (4 atoms): 6 s on 16 vCPUs (AMD EPYC).", "HSE06 band edges of a bulk crystal in our DFT code (4 atoms): 7 s on 16 vCPUs (AMD EPYC).", "r²SCAN+rVV10 relaxation of a slab in our DFT code, 7 runs (72 to 144 atoms): 134 to 660 s each on 16 vCPUs (AMD EPYC, Intel Xeon).", "r²SCAN+rVV10 single point of a slab in our DFT code, 3 runs (144 atoms): 236 to 380 s each on 60 vCPUs (Intel Xeon).", "r²SCAN+rVV10 single point of a slab in our DFT code, 4 runs (72 atoms): 150 to 244 s each on 16 vCPUs (AMD EPYC, Intel Xeon)."]}